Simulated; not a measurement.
{"property": "nucleation of a metal on a surface: a small cluster, flat against heaped", "metal": "Zn", "atoms": 3, "substrate": "bare MgO(100)", "series": ["Zn clusters on bare MgO(100), by the number of atoms", "Clusters of 3 atoms on bare MgO(100), by the metal", "Clusters of 3 Zn atoms, by the substrate"], "slab": "The slab was cut from the bulk crystal, with 3 planes, of which the lowest is held. Its back is bare and relaxed. Its cell has 96 atoms.", "method": "Plane-wave PAW DFT, with a dipole correction, a 2×2 k-mesh shifted off Γ and 0.03 eV of Gaussian smearing, from which the energies are extrapolated to none. r²SCAN+rVV10 (cutoff 570 eV) chose the structures. PBEsol (510 eV) and rev-vdW-DF2 (510 eV) relaxed those again wherever they give a value, with no wider search. All are on r²SCAN+rVV10's lattice. In the DFT code each final energy had a search for lower electronic states with collinear spins, which doesn't try every magnetic order. There is no spin–orbit, zero-point or thermal term, and no vibrations were calculated. The free atom is in each method's lowest state, which needn't be the real atom's.", "search": "The learned potentials PET-MAD-S v1.6.0 and PET-OMat-S v1.0.0 (with D3) and a third one relaxed 370 random, grown and altered starts, and any that split or came within 4.3 Å of its periodic image was dropped. r²SCAN+rVV10 at 450 eV on a 1×1 k-mesh shifted off Γ began to relax 17 of their low structures, and went on with 5, of which 2 had the full settings. A potential also chose some of the relaxations' steps, but every structure here ends on DFT's own forces (at most 0.06 eV/Å, or 0.08 in the other relaxed methods).", "definitions": "A cluster is heaped if an atom sits on top of others, or stands over 1.2 Å above one and clearly further from the slab, so an upright one counts. Any other is called flat, and can be tilted, puckered or even three-dimensional. Either may be a saddle. One under which a bond of the slab has parted counts apart, as reacted. Reactions, alloying and defects weren't searched for. But for their difference, the energies are of the lower of flat and heaped, and a positive binding is a gain.", "known_errors": "This method missed our own marks against measurements. In r²SCAN+rVV10, dimers' binding on metals had a median error of 47% (0.09 eV; always guessing the measured median gives 34%), too strong in 6 of 14, with the right sign in 10 of 11 changes over 0.1 eV. Lone atoms' binding, nearly all on metals, had a median error of 26% (0.53 eV; always guessing the measured median gives 15%), too strong in 21 of 26, with the right sign in 48 of 62 changes over 0.1 eV. Whether the flat cluster of six is the lower gave the observed wetting in 50 of 59 pairs, and wrongly said 'wets' in 9 and 'does not wet' in 0, while guessing that metals alone are wetted gets 50. No nitride, silica or passivated face was among these. A search of twice the effort from another seed, on 25 random pairs of this sort, ended over 0.1 eV lower for 8 of 129 structures and as much higher for 1 (by at most 1.2 eV, or 11% of that one's binding against free atoms). It found 6 forms that the first hadn't, and missed 3. With a denser mesh (and a metal one layer thicker) or a wider sheet, the binding per atom of 12 clusters of four against free atoms moved by at most 0.09 eV (2%). Heaped less flat moved by at most 0.11 eV (10% of its mean size), but for one case whose new search missed the lowest heap, by 2.0 eV.", "energies_eV": {"binding per atom, against lone adatoms": {"r²SCAN+rVV10": 0.19, "PBEsol": 0.22, "rev-vdW-DF2": 0.09}, "binding of the last atom, against a lone adatom": {"r²SCAN+rVV10": 0.47, "PBEsol": 0.51, "rev-vdW-DF2": 0.22}, "energy per atom over the bulk metal": {"r²SCAN+rVV10": 1.2, "PBEsol": 1.17, "rev-vdW-DF2": 0.85}, "binding per atom, against free atoms": {"r²SCAN+rVV10": 0.49, "PBEsol": 0.41, "rev-vdW-DF2": 0.25}}, "agreement_on_the_sign": {"binding per atom, against lone adatoms": "all 3 methods agree"}, "forms_not_found": {"heaped": "Of the heaped structures that r²SCAN+rVV10 followed, 4 became flat."}, "structures_in_r²SCAN+rVV10": {"surface_cell_ang": [[11.87, 0.0], [0.0, 11.87]], "flat": {"shape": "planar", "raised_atoms": 0, "distances_between_neighbours_ang": [2.62, 2.63, 2.66], "each_atom's_nearest_in_the_slab_ang": ["O 2.42", "O 2.31", "Mg 3.14, O 3.51, O 3.58"], "heights_over_the_clean_slab's_highest_atom_but_H_ang": [2.44, 2.35, 3.05], "largest_move_of_a_slab_atom_but_H_ang": 0.06, "bader_charge_e": -0.11, "atoms'_Hirshfeld_moments_muB": [0.0, 0.0, 0.0], "moment_of_the_cell_muB": 0.0, "highest_filled_and_lowest_empty_level_on_the_mesh_from_the_vacuum_eV": [-4.74, -2.57], "binding_within_the_cluster_lifted_off_and_frozen_eV": 0.46, "binding_of_that_frozen_cluster_to_the_slab_eV": 1.0, "distance_to_its_periodic_image_ang": 9.2, "atoms_from_its_middle_ang": ["Zn 1.31 -0.76 -0.18", "Zn -1.35 -0.69 -0.26", "Zn 0.04 1.44 0.44"], "nearest_slab_atoms_ang": ["O -1.52 -0.56 -2.56", "O 1.44 -0.56 -2.58", "Mg -0.04 -2.10 -2.64", "Mg -0.04 0.97 -2.67", "Mg -3.03 -2.07 -2.64", "Mg 2.95 -2.07 -2.64", "Mg -3.03 0.94 -2.64"]}}, "lone_adatom": {"binding_against_the_free_atom_eV": {"r²SCAN+rVV10": 0.3, "PBEsol": 0.19, "rev-vdW-DF2": 0.16}, "in_r²SCAN+rVV10": {"each_atom's_nearest_in_the_slab_ang": ["O 2.40"], "heights_over_the_clean_slab's_highest_atom_but_H_ang": [2.44], "largest_move_of_a_slab_atom_but_H_ang": 0.04, "bader_charge_e": -0.04, "atoms'_Hirshfeld_moments_muB": [0.0], "moment_of_the_cell_muB": 0.0, "highest_filled_and_lowest_empty_level_on_the_mesh_from_the_vacuum_eV": [-5.13, -1.62]}}, "free_atom's_unpaired_electrons": {"r²SCAN+rVV10": 0.0, "PBEsol": 0.0, "rev-vdW-DF2": 0.0, "HSE06+D3(BJ)": 0.0}, "bulk_metal_cohesive_energy_eV": {"r²SCAN+rVV10": 1.69, "PBEsol": 1.58, "rev-vdW-DF2": 1.1}, "clean_slab_in_r²SCAN+rVV10": {"band_edges_from_the_vacuum_on_a_2x2_mesh_through_Gamma_eV": [-5.46, -1.36]}, "other_runs": "Those of the lone adatom, the clean slab and the other references are in this pair's record of two atoms, and each smaller cluster's in its own.", "run_times": ["relaxations with a learned potential, and not DFT, 3 runs (99 atoms): 1 to 11 s each on one shared H100.", "search for a cluster's structures on the learned potential PET-MAD-S v1.6.0 (99 atoms): 245 s on 8 vCPUs (AMD EPYC).", "search for a cluster's structures on the learned potential PET-OMat-S v1.0.0 (99 atoms): 300 s on 8 vCPUs (AMD EPYC).", "r²SCAN+rVV10 points of a first look at a cluster, in the DFT code, 2 runs (99 atoms): 12 s each on one H100.", "r²SCAN+rVV10 points of a first look at a cluster (first steps chosen on PET-MAD-S v1.6.0, corrected to them), in the DFT code, 12 runs (99 atoms): 21 to 32 s each on one H100.", "r²SCAN+rVV10 points of a first look at a cluster (first steps chosen on PET-OMat-S v1.0.0, corrected to them), in the DFT code, 3 runs (99 atoms): 19 to 25 s each on one H100.", "r²SCAN+rVV10 points that relax a cluster, in the DFT code, 2 runs (99 atoms): 14 to 15 s each on one H100.", "r²SCAN+rVV10 points that relax a cluster (first steps chosen on PET-MAD-S v1.6.0, corrected to them), in the DFT code, 3 runs (99 atoms): 27 to 48 s each on one H100.", "r²SCAN+rVV10 points that relax a cluster, with the search for lower states (first steps chosen on PET-MAD-S v1.6.0, corrected to them), in the DFT code, 2 runs (99 atoms): 24 to 26 s each on one H100.", "PBEsol points that relax a cluster, with the search for lower states (first steps chosen on PET-MAD-S v1.6.0, corrected to them), in the DFT code (99 atoms): 30 s on one H100.", "rev-vdW-DF2 points that relax a cluster, with the search for lower states (first steps chosen on PET-MAD-S v1.6.0, corrected to them), in the DFT code (99 atoms): 42 s on one H100.", "r²SCAN+rVV10 single points of a cluster lifted off its slab, with the search for lower states, in the DFT code (3 atoms): 17 s on one H100."]}